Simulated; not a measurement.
{"series": "added HX (15.3 per nm², or 21/2 for each (1×1) cell of the unreconstructed face), on a rearranged form of bare β-Ga₂O₃(010)", "what_changes": "the halogen X", "about": "These values are gathered from the members' own records, and the series may have further members that aren't given here. A pair of members is compared in the methods that have both. The methods disagree on it if two put it in opposite orders, each by more than any stated margin, and it's otherwise too close to tell if one is within that margin. Signs are counted likewise. A percentage is null where the mean size is within the margin. Agreement between methods doesn't show that they're right.", "quantities": [{"quantity": "the mean energy of HX(g) → HX(surface, split or whole), in eV", "methods_and_checks": ["r²SCAN+rVV10, on the lowest structures that a search on learned potentials and DFT's relaxations found. A mean or a change counts from the starting surface. RPBE, rev-vdW-DF2 and HSE06 are single points on the r²SCAN+rVV10 structures and lattice, and of those only rev-vdW-DF2 has dispersion. The cell keeps the untreated lattice, so a modified layer can be strained. Energies have no zero-point, thermal or spin–orbit terms, and none is a barrier. These values haven't been checked against measurements. The starting surface is a rearranged form, which a search with nothing added found below the surface as it was first made."], "members": [{"member": "F", "note": "Back bonds broken in the cell: 19. Added atoms that lie beneath a neighbour, other than H on N, O or a halogen: 0. Atoms other than H, N, O, S and halogens that lie over 1.2 Å from the starting places that they best match: 3 Ga (up to 2.8 Å; 1 lifted by over 1.5 Å, and at most 1.9). Still whole: 1 of the 21 HF. New bonds among the surface's own atoms: 1 Ga–O. These changes count from the rearranged start. Of the back bonds of the surface as it was first made it breaks fewer (18), so some may only undo that rearrangement. Formed, and still on the surface: 5 H₂O (2 bonded to an atom of the surface) and 2 H₃O⁺.", "r²SCAN+rVV10": -1.46, "RPBE": -0.85, "rev-vdW-DF2": -1.23, "HSE06": -1.19}, {"member": "Cl", "note": "Back bonds broken in the cell: 14. Added atoms that lie beneath a neighbour, other than H on N, O or a halogen: 2. Atoms other than H, N, O, S and halogens that lie over 1.2 Å from the starting places that they best match: 4 Ga (up to 4.3 Å; 3 lifted by over 1.5 Å, and at most 3.4). Still whole: 7 of the 21 HCl. New bonds among the surface's own atoms: 3 Ga–O. These changes count from the rearranged start. Of the back bonds of the surface as it was first made it breaks fewer (9), so some may only undo that rearrangement. Formed, and still on the surface: 1 H₂O (1 bonded to an atom of the surface).", "r²SCAN+rVV10": -1.16, "RPBE": -0.61, "rev-vdW-DF2": -1.02, "HSE06": -0.92}], "agreement": {"margin": 0.03, "all methods": {"on_each_member's_sign": {"agree": 2, "disagree": 0}, "on_each_pair's_order": {"agree": 1, "disagree": 0}}, "RPBE against r²SCAN+rVV10": {"on_each_member's_sign": {"agree": 2, "disagree": 0}, "on_each_pair's_order": {"agree": 1, "disagree": 0}, "mean_difference": 0.58, "mean_absolute_difference_as_percent_of_the_mean_size": 44.3, "mean_absolute_difference_in_changes_between_members_as_percent_of_their_mean_size": 20.0}, "rev-vdW-DF2 against r²SCAN+rVV10": {"on_each_member's_sign": {"agree": 2, "disagree": 0}, "on_each_pair's_order": {"agree": 1, "disagree": 0}, "mean_difference": 0.185, "mean_absolute_difference_as_percent_of_the_mean_size": 14.1, "mean_absolute_difference_in_changes_between_members_as_percent_of_their_mean_size": 30.0}, "HSE06 against r²SCAN+rVV10": {"on_each_member's_sign": {"agree": 2, "disagree": 0}, "on_each_pair's_order": {"agree": 1, "disagree": 0}, "mean_difference": 0.255, "mean_absolute_difference_as_percent_of_the_mean_size": 19.5, "mean_absolute_difference_in_changes_between_members_as_percent_of_their_mean_size": 10.0}}}, {"quantity": "the rise of the vacuum level over the slab's inside, in eV", "methods_and_checks": ["r²SCAN+rVV10, on the lowest structures that a search on learned potentials and DFT's relaxations found. A mean or a change counts from the starting surface. RPBE, rev-vdW-DF2 and HSE06 are single points on the r²SCAN+rVV10 structures and lattice, and of those only rev-vdW-DF2 has dispersion. The cell keeps the untreated lattice, so a modified layer can be strained. Energies have no zero-point, thermal or spin–orbit terms, and none is a barrier. These values haven't been checked against measurements. The starting surface is a rearranged form, which a search with nothing added found below the surface as it was first made. A rebuilt layer's shift of levels depends on the structure that its search ended in, which all the methods share. In 76 such layers a second search moved it by a mean 22% (0.24 eV) in r²SCAN+rVV10, and by up to 2 eV, with a change of sign. It moved 78 plain overlayers' shifts by a mean 4%, and seven of those by 0.05 to 0.5 eV."], "members": [{"member": "F", "r²SCAN+rVV10": -0.42, "RPBE": -0.39, "rev-vdW-DF2": -0.41, "HSE06": -0.36}, {"member": "Cl", "r²SCAN+rVV10": 0.41, "RPBE": 0.48, "rev-vdW-DF2": 0.34, "HSE06": 0.45}], "agreement": {"margin": 0.03, "all methods": {"on_each_member's_sign": {"agree": 2, "disagree": 0}, "on_each_pair's_order": {"agree": 1, "disagree": 0}}, "RPBE against r²SCAN+rVV10": {"on_each_member's_sign": {"agree": 2, "disagree": 0}, "on_each_pair's_order": {"agree": 1, "disagree": 0}, "mean_difference": 0.05, "mean_absolute_difference_as_percent_of_the_mean_size": 12.0, "mean_absolute_difference_in_changes_between_members_as_percent_of_their_mean_size": 4.8}, "rev-vdW-DF2 against r²SCAN+rVV10": {"on_each_member's_sign": {"agree": 2, "disagree": 0}, "on_each_pair's_order": {"agree": 1, "disagree": 0}, "mean_difference": -0.03, "mean_absolute_difference_as_percent_of_the_mean_size": 9.6, "mean_absolute_difference_in_changes_between_members_as_percent_of_their_mean_size": 9.6}, "HSE06 against r²SCAN+rVV10": {"on_each_member's_sign": {"agree": 2, "disagree": 0}, "on_each_pair's_order": {"agree": 1, "disagree": 0}, "mean_difference": 0.05, "mean_absolute_difference_as_percent_of_the_mean_size": 12.0, "mean_absolute_difference_in_changes_between_members_as_percent_of_their_mean_size": 2.4}}}, {"quantity": "the energy to take off GaX₃(g), in eV", "methods_and_checks": ["r²SCAN+rVV10. Each value is one local removal from the lowest structure that a search found, with ligands from within 5 Å. What stays behind was only relaxed, so a value is an upper bound, and can jump by several eV between members with the atom that was within reach and how well its hole heals. All the methods share those structures, so their agreement doesn't make such a jump a trend in etching. None has been checked against a measurement. RPBE, rev-vdW-DF2 and HSE06 are single points on the r²SCAN+rVV10 structures and lattice, and of those only rev-vdW-DF2 has dispersion. The cell keeps the untreated lattice, so a modified layer can be strained. Energies have no zero-point, thermal or spin–orbit terms, and none is a barrier."], "members": [{"member": "F", "note": "Bonds cut: 1 Ga–O and 3 Ga–F. It had 3 of its 3 ligands, but by the net change it left 1 of those behind, and took 1 from other atoms.", "r²SCAN+rVV10": 3.01, "RPBE": 1.11, "rev-vdW-DF2": 2.36, "HSE06": 2.02}, {"member": "Cl", "note": "Bonds cut: 1 Ga–Cl. It had 3 of its 3 ligands already.", "r²SCAN+rVV10": 1.51, "RPBE": -0.16, "rev-vdW-DF2": 1.34, "HSE06": 0.48}], "agreement": {"margin": 0.03, "all methods": {"on_each_member's_sign": {"agree": 1, "disagree": 1}, "on_each_pair's_order": {"agree": 1, "disagree": 0}}, "RPBE against r²SCAN+rVV10": {"on_each_member's_sign": {"agree": 1, "disagree": 1}, "on_each_pair's_order": {"agree": 1, "disagree": 0}, "mean_difference": -1.78, "mean_absolute_difference_as_percent_of_the_mean_size": 79.0, "mean_absolute_difference_in_changes_between_members_as_percent_of_their_mean_size": 15.3}, "rev-vdW-DF2 against r²SCAN+rVV10": {"on_each_member's_sign": {"agree": 2, "disagree": 0}, "on_each_pair's_order": {"agree": 1, "disagree": 0}, "mean_difference": -0.41, "mean_absolute_difference_as_percent_of_the_mean_size": 18.1, "mean_absolute_difference_in_changes_between_members_as_percent_of_their_mean_size": 32.0}, "HSE06 against r²SCAN+rVV10": {"on_each_member's_sign": {"agree": 2, "disagree": 0}, "on_each_pair's_order": {"agree": 1, "disagree": 0}, "mean_difference": -1.01, "mean_absolute_difference_as_percent_of_the_mean_size": 44.7, "mean_absolute_difference_in_changes_between_members_as_percent_of_their_mean_size": 2.7}}}, {"quantity": "the energy to take off H₂O(g), in eV", "methods_and_checks": ["r²SCAN+rVV10. Each value is one local removal from the lowest structure that a search found, with ligands from within 5 Å. What stays behind was only relaxed, so a value is an upper bound, and can jump by several eV between members with the atom that was within reach and how well its hole heals. All the methods share those structures, so their agreement doesn't make such a jump a trend in etching. None has been checked against a measurement. RPBE, rev-vdW-DF2 and HSE06 are single points on the r²SCAN+rVV10 structures and lattice, and of those only rev-vdW-DF2 has dispersion. The cell keeps the untreated lattice, so a modified layer can be strained. Energies have no zero-point, thermal or spin–orbit terms, and none is a barrier."], "members": [{"member": "F", "note": "Bonds cut: none. It had 2 of its 2 ligands already.", "r²SCAN+rVV10": 0.86, "RPBE": 0.52, "rev-vdW-DF2": 0.83, "HSE06": 0.66}, {"member": "Cl", "note": "Bonds cut: 1 Ga–O. It had 2 of its 2 ligands already.", "r²SCAN+rVV10": 1.69, "RPBE": 0.7, "rev-vdW-DF2": 1.45, "HSE06": 1.25}], "agreement": {"margin": 0.03, "all methods": {"on_each_member's_sign": {"agree": 2, "disagree": 0}, "on_each_pair's_order": {"agree": 1, "disagree": 0}}, "RPBE against r²SCAN+rVV10": {"on_each_member's_sign": {"agree": 2, "disagree": 0}, "on_each_pair's_order": {"agree": 1, "disagree": 0}, "mean_difference": -0.665, "mean_absolute_difference_as_percent_of_the_mean_size": 52.2, "mean_absolute_difference_in_changes_between_members_as_percent_of_their_mean_size": 78.3}, "rev-vdW-DF2 against r²SCAN+rVV10": {"on_each_member's_sign": {"agree": 2, "disagree": 0}, "on_each_pair's_order": {"agree": 1, "disagree": 0}, "mean_difference": -0.135, "mean_absolute_difference_as_percent_of_the_mean_size": 10.6, "mean_absolute_difference_in_changes_between_members_as_percent_of_their_mean_size": 25.3}, "HSE06 against r²SCAN+rVV10": {"on_each_member's_sign": {"agree": 2, "disagree": 0}, "on_each_pair's_order": {"agree": 1, "disagree": 0}, "mean_difference": -0.32, "mean_absolute_difference_as_percent_of_the_mean_size": 25.1, "mean_absolute_difference_in_changes_between_members_as_percent_of_their_mean_size": 28.9}}}]}